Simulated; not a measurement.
{"property": "nucleation of a metal on a surface: a small cluster, flat against heaped", "metal": "Pd", "atoms": 2, "substrate": "α-cristobalite SiO₂(101) with 4.9 F per nm²", "series": ["Pd clusters on α-cristobalite SiO₂(101) with 4.9 F per nm², by the number of atoms", "Clusters of 2 atoms on α-cristobalite SiO₂(101) with 4.9 F per nm², by the metal", "Clusters of 2 Pd atoms, by the substrate"], "slab": "The slab was cut from the bulk crystal, with two sheets of tetrahedra. Its lowest layers are held at the bulk's places, and their cut bonds are capped with H. Its top was annealed with the learned potential PET-MAD-S 1.6, and r²SCAN+rVV10 then chose among several forms. Its cell has 104 atoms.", "method": "Plane-wave PAW DFT, with a dipole correction, a 2×2 k-mesh and 0.03 eV of Gaussian smearing, from which the energies are extrapolated to none. r²SCAN+rVV10 (cutoff 570 eV) chose the structures. PBEsol (510 eV) and rev-vdW-DF2 (510 eV) relaxed those again wherever they give a value, with no wider search. All are on r²SCAN+rVV10's lattice. HSE06+D3(BJ) (510 eV) gives single points on r²SCAN+rVV10's structures. In the DFT code each final energy had a search for lower electronic states with collinear spins, which doesn't try every magnetic order. There is no spin–orbit, zero-point or thermal term, and no vibrations were calculated. The free atom is in each method's lowest state, which needn't be the real atom's.", "search": "The learned potentials PET-MAD-S v1.6.0 and PET-OMat-S v1.0.0 (with D3) and a third one relaxed 350 random, grown and altered starts, and any that split or came within 4.3 Å of its periodic image was dropped. r²SCAN+rVV10 at 450 eV on a 1×1 k-mesh shifted off Γ began to relax 16 of their low structures, and went on with 8, of which 4 had the full settings. A potential also chose some of the relaxations' steps, but every structure here ends on DFT's own forces (at most 0.06 eV/Å, or 0.08 in the other relaxed methods).", "definitions": "A cluster is heaped if an atom sits on top of others, or stands over 1.2 Å above one and clearly further from the slab, so an upright one counts. Any other is called flat, and can be tilted, puckered or even three-dimensional. Either may be a saddle. One under which a bond of the slab has parted counts apart, as reacted. Reactions, alloying and defects weren't searched for. But for their difference, the energies are of the lower of flat and heaped, and a positive binding is a gain.", "known_errors": "This method missed our own marks against measurements. In r²SCAN+rVV10, dimers' binding on metals had a median error of 47% (0.09 eV; always guessing the measured median gives 34%), too strong in 6 of 14, with the right sign in 10 of 11 changes over 0.1 eV. Lone atoms' binding, nearly all on metals, had a median error of 26% (0.53 eV; always guessing the measured median gives 15%), too strong in 21 of 26, with the right sign in 48 of 62 changes over 0.1 eV. Whether the flat cluster of six is the lower gave the observed wetting in 50 of 59 pairs, and wrongly said 'wets' in 9 and 'does not wet' in 0, while guessing that metals alone are wetted gets 50. No nitride, silica or passivated face was among these. A search of twice the effort from another seed, on 25 random pairs of this sort, ended over 0.1 eV lower for 8 of 129 structures and as much higher for 1 (by at most 1.2 eV, or 11% of that one's binding against free atoms). It found 6 forms that the first hadn't, and missed 3. With a denser mesh (and a metal one layer thicker) or a wider sheet, the binding per atom of 12 clusters of four against free atoms moved by at most 0.09 eV (2%). Heaped less flat moved by at most 0.11 eV (10% of its mean size), but for one case whose new search missed the lowest heap, by 2.0 eV.", "doubts": ["Bulk Pd is magnetic in r²SCAN+rVV10, which the real metal isn't.", "Some of these results are doubtful; see the notes after them."], "energies_eV": {"heaped less flat, for the whole cluster (positive if flat is lower)": {"r²SCAN+rVV10": 0.38, "PBEsol": 0.67, "rev-vdW-DF2": 0.34, "HSE06+D3(BJ)": 0.14}, "binding per atom, against lone adatoms": {"r²SCAN+rVV10": 0.34, "PBEsol": 0.33, "rev-vdW-DF2": 0.41, "HSE06+D3(BJ)": 0.35}, "binding of the last atom, against a lone adatom": {"r²SCAN+rVV10": 0.69, "PBEsol": 0.67, "rev-vdW-DF2": 0.81, "HSE06+D3(BJ)": 0.7}, "energy per atom over the bulk metal": {"r²SCAN+rVV10": 3.13, "PBEsol": 3.18, "rev-vdW-DF2": 3.02}, "binding per atom, against free atoms": {"r²SCAN+rVV10": 1.31, "PBEsol": 1.27, "rev-vdW-DF2": 1.0, "HSE06+D3(BJ)": 0.79}}, "agreement_on_the_sign": {"heaped less flat, for the whole cluster (positive if flat is lower)": "all 4 methods agree", "binding per atom, against lone adatoms": "all 4 methods agree"}, "structures_in_r²SCAN+rVV10": {"surface_cell_ang": [[12.86, 0.0], [-2.05, 12.69]], "flat": {"shape": "a line", "raised_atoms": 0, "distances_between_neighbours_ang": [2.75], "each_atom's_nearest_in_the_slab_ang": ["Si 2.37, O 2.55", "O 2.25, F 2.34, Si 2.38"], "heights_over_the_clean_slab's_highest_atom_but_H_ang": [-0.15, -0.48], "largest_move_of_a_slab_atom_but_H_ang": 0.95, "bader_charge_e": 0.12, "atoms'_Hirshfeld_moments_muB": [0.0, 0.0], "moment_of_the_cell_muB": 0.0, "highest_filled_and_lowest_empty_level_on_the_mesh_from_the_vacuum_eV": [-5.43, -4.24], "binding_within_the_cluster_lifted_off_and_frozen_eV": 1.29, "binding_of_that_frozen_cluster_to_the_slab_eV": 1.33, "distance_to_its_periodic_image_ang": 10.2, "atoms_from_its_middle_ang": ["Pd -0.11 -1.36 0.17", "Pd 0.11 1.36 -0.17"], "nearest_slab_atoms_ang": ["O -1.59 1.46 -1.64", "F 2.19 0.30 -0.14", "Si 1.27 -0.28 -1.44", "O -0.19 -0.72 -2.30", "F 1.17 3.97 0.30", "O -2.62 -0.91 -1.12", "O 2.17 -1.65 -1.71", "Si -1.66 -0.11 -2.16", "O 1.87 0.76 -2.59", "O 1.01 -3.95 -1.08", "O 1.55 3.36 -2.19", "F -2.46 3.33 -0.11", "Si -2.49 2.82 -1.60"]}, "heaped": {"shape": "a line", "raised_atoms": 1, "distances_between_neighbours_ang": [2.44], "each_atom's_nearest_in_the_slab_ang": ["O 2.46", "O 3.03, F 3.20"], "heights_over_the_clean_slab's_highest_atom_but_H_ang": [0.15, 1.38], "largest_move_of_a_slab_atom_but_H_ang": 0.13, "bader_charge_e": 0.08, "atoms'_Hirshfeld_moments_muB": [0.8, 1.0], "moment_of_the_cell_muB": 2.0, "highest_filled_and_lowest_empty_level_on_the_mesh_from_the_vacuum_eV": [-4.95, -4.19], "binding_within_the_cluster_lifted_off_and_frozen_eV": 1.58, "binding_of_that_frozen_cluster_to_the_slab_eV": 0.66, "distance_to_its_periodic_image_ang": 11.2, "atoms_from_its_middle_ang": ["Pd -0.91 0.53 -0.61", "Pd 0.91 -0.53 0.61"], "nearest_slab_atoms_ang": ["O -2.51 1.60 -2.16", "O -0.07 1.75 -3.19", "O -1.40 -1.66 -2.62", "O 1.24 -1.65 -2.18", "F -4.08 0.12 -0.75", "F -0.32 -3.15 -0.76", "Si -1.55 2.40 -3.20", "F 1.43 2.71 -1.25", "Si -3.84 0.67 -2.20"]}}, "states_in_HSE06+D3(BJ)": {"flat": {"moment_of_the_cell_muB": 0.0, "highest_filled_and_lowest_empty_level_on_the_mesh_from_the_vacuum_eV": [-6.16, -3.84]}, "heaped": {"moment_of_the_cell_muB": 2.0, "highest_filled_and_lowest_empty_level_on_the_mesh_from_the_vacuum_eV": [-5.04, -3.58]}, "clean slab": {"band_edges_from_the_vacuum_on_a_2x2_mesh_through_Gamma_eV": [-10.29, -2.06]}, "D3's_part_of_heaped_less_flat_which_can_jump_with_coordination_eV": 0.18}, "lone_adatom": {"binding_against_the_free_atom_eV": {"r²SCAN+rVV10": 0.97, "PBEsol": 0.93, "rev-vdW-DF2": 0.6, "HSE06+D3(BJ)": 0.44}, "in_r²SCAN+rVV10": {"each_atom's_nearest_in_the_slab_ang": ["O 2.14, F 2.30"], "heights_over_the_clean_slab's_highest_atom_but_H_ang": [-0.66], "largest_move_of_a_slab_atom_but_H_ang": 0.5, "bader_charge_e": 0.07, "atoms'_Hirshfeld_moments_muB": [0.0], "moment_of_the_cell_muB": 0.0, "highest_filled_and_lowest_empty_level_on_the_mesh_from_the_vacuum_eV": [-5.42, -2.81]}}, "free_atom's_unpaired_electrons": {"r²SCAN+rVV10": 0.0, "PBEsol": 0.0, "rev-vdW-DF2": 0.0, "HSE06+D3(BJ)": 0.0}, "bulk_metal_cohesive_energy_eV": {"r²SCAN+rVV10": 4.44, "PBEsol": 4.44, "rev-vdW-DF2": 4.02}, "clean_slab_in_r²SCAN+rVV10": {"band_edges_from_the_vacuum_on_a_2x2_mesh_through_Gamma_eV": [-9.39, -2.32]}, "notes_on_the_results": {"doubts": ["The lone adatom lies 0.7 Å below the slab's highest atom but H, and so in the surface or a hollow of it."]}, "run_times": ["relaxations with a learned potential, and not DFT, 6 runs (105 to 106 atoms): 1 to 8 s each on one shared H100.", "search for a cluster's structures on the learned potential PET-MAD-S v1.6.0, 2 runs (105 to 106 atoms): 248 to 578 s each on 8 vCPUs (AMD EPYC).", "search for a cluster's structures on the learned potential PET-OMat-S v1.0.0, 2 runs (105 to 106 atoms): 328 to 530 s each on 8 vCPUs (AMD EPYC).", "r²SCAN+rVV10 points of a first look at a cluster, in the DFT code, 13 runs (105 to 106 atoms): 140 to 621 s each on 8 vCPUs (AMD EPYC, AMD EPYC 9755, Intel Xeon).", "r²SCAN+rVV10 points of a first look at a cluster (first steps chosen on PET-MAD-S v1.6.0, corrected to them), in the DFT code, 6 runs (105 to 106 atoms): 204 to 493 s each on 8 vCPUs (AMD EPYC, AMD EPYC 9755, Intel Xeon).", "r²SCAN+rVV10 points of a first look at a cluster (first steps chosen on PET-OMat-S v1.0.0, corrected to them), in the DFT code, 5 runs (105 to 106 atoms): 127 to 1,050 s each on 8 vCPUs (AMD EPYC, Intel Xeon).", "r²SCAN+rVV10 points that relax a cluster, in the DFT code, 9 runs (105 to 106 atoms): 92 to 582 s each on 8 vCPUs (AMD EPYC, AMD EPYC 9755, Intel Xeon).", "r²SCAN+rVV10 points that relax a cluster (first steps chosen on PET-OMat-S v1.0.0, corrected to them), in the DFT code (106 atoms): 96 s on 8 vCPUs (AMD EPYC).", "r²SCAN+rVV10 points that relax a cluster, with the search for lower states, in the DFT code, 5 runs (105 to 106 atoms): 348 to 1,028 s each on 16 vCPUs (AMD EPYC, AMD EPYC 9755, Intel Xeon).", "PBEsol points that relax a cluster, with the search for lower states, in the DFT code, 2 runs (106 atoms): 201 to 280 s each on 16 vCPUs (AMD EPYC 9755, Intel Xeon).", "rev-vdW-DF2 points that relax a cluster, with the search for lower states, in the DFT code, 2 runs (106 atoms): 187 to 509 s each on 16 vCPUs (AMD EPYC, Intel Xeon).", "HSE06+D3(BJ) single point of a cluster on its slab, with the search for lower states, in the DFT code, 3 runs (105 to 106 atoms): 876 to 3,983 s each on 32 vCPUs (AMD EPYC, AMD EPYC 9755, Intel Xeon).", "r²SCAN+rVV10 single points of a cluster lifted off its slab, with the search for lower states, in the DFT code, 2 runs (2 atoms): 73 to 101 s each on 8 vCPUs (AMD EPYC 9755).", "r²SCAN+rVV10 relaxation of a clean slab (104 atoms): 128 s on 16 vCPUs (AMD EPYC).", "test of whether clusters break a slab's bonds, on the learned potential PET-MAD-S v1.6.0 (108 atoms): 190 s on 4 vCPUs (Intel Xeon).", "test of whether clusters break a slab's bonds, on the learned potential PET-OMat-S v1.0.0 (108 atoms): 200 s on 4 vCPUs (Intel Xeon).", "drawing of a cluster's random starts, 14 runs (105 to 110 atoms): 3 to 5 s each on 4 vCPUs (AMD EPYC, Intel Xeon).", "r²SCAN+rVV10 points that relax a cluster (first steps chosen on PET-MAD-S v1.6.0, corrected to them), in the DFT code, 2 runs (105 atoms): 121 to 123 s each on 8 vCPUs (AMD EPYC, AMD EPYC 9755).", "r²SCAN+rVV10 points that relax a cluster, with the search for lower states (first steps chosen on PET-MAD-S v1.6.0, corrected to them), in the DFT code (105 atoms): 316 s on 16 vCPUs (AMD EPYC).", "PBEsol relaxation of a clean slab, 2 runs (104 atoms): 28 to 77 s each on 16 vCPUs (AMD EPYC).", "PBEsol points that relax a cluster, with the search for lower states (first steps chosen on PET-MAD-S v1.6.0, corrected to them), in the DFT code (105 atoms): 162 s on 16 vCPUs (AMD EPYC).", "rev-vdW-DF2 relaxation of a clean slab, 2 runs (104 atoms): 52 to 108 s each on 16 vCPUs (AMD EPYC).", "rev-vdW-DF2 points that relax a cluster, with the search for lower states (first steps chosen on PET-MAD-S v1.6.0, corrected to them), in the DFT code (105 atoms): 277 s on 16 vCPUs (Intel Xeon).", "r²SCAN+rVV10 single point of a clean slab, with the search for lower states, in the DFT code (104 atoms): 101 s on 16 vCPUs (AMD EPYC).", "r²SCAN+rVV10 states of a free atom in the DFT code (1 atoms): 141 s on 8 vCPUs (AMD EPYC).", "r²SCAN+rVV10 relaxation of a bulk metal in the DFT code (1 atoms): 12 s on 8 vCPUs (AMD EPYC).", "r²SCAN+rVV10 single point of a clean slab, for its band edges, in the DFT code (104 atoms): 9 s on one H200.", "PBEsol single point of a clean slab, with the search for lower states, in the DFT code (104 atoms): 59 s on 16 vCPUs (AMD EPYC).", "PBEsol states of a free atom in the DFT code (1 atoms): 21 s on 8 vCPUs (AMD EPYC).", "PBEsol relaxation of a bulk metal in the DFT code (1 atoms): 9 s on 8 vCPUs (AMD EPYC).", "rev-vdW-DF2 single point of a clean slab, with the search for lower states, in the DFT code (104 atoms): 75 s on 16 vCPUs (AMD EPYC).", "rev-vdW-DF2 states of a free atom in the DFT code (1 atoms): 38 s on 8 vCPUs (AMD EPYC).", "rev-vdW-DF2 relaxation of a bulk metal in the DFT code (1 atoms): 10 s on 8 vCPUs (AMD EPYC).", "HSE06+D3(BJ) single point of a clean slab, with the search for lower states, in the DFT code (104 atoms): 43 s on one H200.", "HSE06+D3(BJ) states of a free atom in the DFT code (1 atoms): 50 s on 8 vCPUs (Intel Xeon).", "HSE06+D3(BJ) single point of a clean slab, for its band edges, in the DFT code (104 atoms): 10 s on one H100."]}